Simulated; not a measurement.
{"reaction": "MoCp(CO)(NO) + HCl → MoHCpCl(CO)(NO)", "what": "Oxidative addition in the gas: the metal inserts into the Cl–H bond of HCl.", "abbreviations": {"Cp": "cyclopentadienyl, C5H5"}, "about": "One reaction of two uncharged molecules in the gas. The first is a precursor for atomic layer or chemical vapour deposition, a fragment of one or the product of its earlier exchanges, and the other a co-reactant, etchant, by-product or radical that it may meet. Such reactions run where doses overlap, and are only analogues of those on a surface. The reaction was listed by rule, so the same pair may react faster in another way, and its molecules may never have been made. Each is taken as a monomer, though some, such as BH3 and many of Al's, dimerise. Formulas show which atoms are joined, and no multiple bonds.", "method": {"program": "PySCF 2.15.1, in Gaussian basis sets with density fitting. Elements beyond Kr have scalar-relativistic core potentials, and lighter ones no relativity.", "search": "The learned potential OrbMol-v2 searched each molecule's shapes, conformers and spins. It sought the path from random guesses with the bonds half made, and by drawing the free molecules together, and followed each saddle down on both sides. Isomers of one complex are taken to interconvert freely.", "structures": "The lowest few forms of each molecule and the lowest path's saddles were relaxed in ωB97X-D3(BJ), in def2-TZVP with def2-SVP on C and H. So were that path's intermediates, and the reactants' complex and the deepest one where the potential binds them by over 34 kJ/mol, in one whole spin. That functional also gave the harmonic vibrations (by finite differences), the dipoles, the Mayer bond orders and the Hirshfeld charges, whose free atoms are spherical, spin-restricted Hartree–Fock ones. A structure that is marked as repeated is ωB97X-V's instead, as are its vibrations.", "energies": "Single points on those structures in def2-TZVPD, with no counterpoise correction. ωB97M-V is the main method, and each molecule has the spin that is lowest in it. Open shells are unrestricted, and so is a singlet saddle, pair's complex or molecule with a partly filled d shell, where ωB97X-D3(BJ) finds that lower. Those states were tested for stability only in that functional, from which the others start. The d⁰ molecules of Cr, Ru and Os were tested too, unless a doubt says otherwise, but are taken as open shells only where all four functionals prefer that by 8 kJ/mol or more, since exact exchange favours it. Other singlet molecules are restricted and untested. r²SCAN has no exact exchange, and usually puts barriers too low. Spin–orbit coupling is left out, but for the levels of free O, OH and halogen atoms, which are from separate first-order PBE0 runs in our DFT code.", "CCSD(T)": "On restricted Hartree–Fock orbitals with a frozen core, in def2-TZVPP, plus MP2's change on going to def2-QZVPP. It isn't extrapolated to a complete basis. Transition metals' outer s and p shells, and the d shells of Ga to Br and In to I, are correlated in these valence bases with no counterpoise correction, which overbinds their saddles and complexes (by up to 26 kJ/mol, or 39%, in a few tests in MP2).", "thermal_terms": "Ideal gases at 1 bar, of rigid rotors with unscaled harmonic vibrations, each in one conformer. The entropy of modes under about 100 cm⁻¹ is damped by Grimme's formula. All the methods share these terms.", "rates": "Transition-state theory from the free reactants over each saddle, with Eckart's tunnelling. That is in series with their meeting, as hard spheres 5 Å across, and with the products' parting, by detailed balance with such a meeting (or for a single product, with its falling apart at kT/h). They're forward rates, in the limit of high pressure, with any complex in a steady state. An error of 10 kJ/mol changes one eightfold at 300 °C. The shared entropies' error can be tenfold too, and isn't in the spread."}, "known_errors": ["Against measurements on small molecules, ωB97M-V missed three of our five marks. Its reaction enthalpies are off by 7 kJ/mol on average (8%) in 27 cases with no transition metal, which passed, and by 20 (24%) in 14 with one, which missed. Its 16 rates of abstraction are off threefold on average, which passed. Its 12 other rates are off twentyfold, and their changes between like cases by 106%, which missed. The worst are its only two of transition metals: Ti(NMe2)4 with NH3 is ten million times too slow, for no known reason, and Fe(CO)4 with H2, which changes spin, 20,000 times too fast. Its 20 activation energies are off by 7 kJ/mol (42%), which missed. In that order CCSD(T), which lacks that Ti case, is off by 6%, 16%, elevenfold, eightfold and 21%. Four more cases have no calculated rate. Nearly all the rates are of silanes and germanes, and none is of Mo, W, Ru, Rh or Ir, nor of an exchange between centres, a silylation, an addition to an oxo or a transfer of O.", "In 47 random cases with a rate, most of them small, a separate search from other random starts gave one over ten times higher in 1 (2%), by 300,000 times, and over ten times lower in 2.", "DFT refines only the potential's lowest saddle for a stage, unless that fails. "], "molecules": {"MoCp(CO)(NO)": {"repeated": "So it was repeated in ωB97X-V, which gave any structure and vibrations here. ", "spin": "singlet", "other_spins_over_it_kJ_mol": {"triplet": {"ωB97M-V": 16.7, "PW6B95-D3(BJ)": 25.8, "PBE0-D3(BJ)": 17.0, "r²SCAN-D4": 19.1}}, "charges_e": ["Mo +0.43"], "dipole_D": 4.11, "symmetry_number": 1}, "HCl": {"spin": "singlet", "reacting_bonds": ["Cl–H 1.28 Å, order 0.99"], "charges_e": ["Cl -0.13"], "dipole_D": 1.26, "symmetry_number": 1}, "MoHCpCl(CO)(NO)": {"spin": "singlet", "reacting_bonds": ["Mo–Cl 2.43 Å, order 0.91", "Mo–H 1.68 Å, order 0.78"], "charges_e": ["Mo +0.44"], "dipole_D": 5.06, "symmetry_number": 1}}, "the_parted_bond_in_the_product": "Cl–H 3.85 Å, order 0.00", "reaction_enthalpy_at_298_K_kJ_mol": {"ωB97M-V": -162.6, "PW6B95-D3(BJ)": -157.7, "PBE0-D3(BJ)": -161.7, "r²SCAN-D4": -170.5, "CCSD(T)": -165.6, "range": "12.8 kJ/mol, 8% of their mean size", "signs": "agree"}, "of_which_zero_point_kJ_mol": 9.9, "reaction_entropy_at_298_K_J_mol_K": -148.6, "ωB97M-V_reaction_free_energy_at_1_bar_kJ_mol": {"100 °C": -107.0, "200 °C": -91.8, "300 °C": -76.6, "400 °C": -61.6}, "paths": [{"whole_spin": "singlet", "tries": 96, "path": "The lowest found. A lower one may exist.", "stages": [{"saddle_between": "the reactants' complex and the product, by descents in DFT", "imaginary_mode_cm-1": "483i", "enthalpy_over_the_free_reactants_at_298_K_kJ_mol": {"ωB97M-V": -62.1, "PW6B95-D3(BJ)": -62.8, "PBE0-D3(BJ)": -67.6, "r²SCAN-D4": -70.7, "CCSD(T)": -67.0, "range": "8.6 kJ/mol, 13% of their mean size", "signs": "agree"}, "of_which_zero_point_kJ_mol": 3.2, "entropy_at_298_K_J_mol_K": -134.1, "parting": ["Cl–H 1.30 Å, order 0.88"], "forming": ["Mo–Cl 2.63 Å, order 0.39", "Mo–H 2.48 Å, order 0.06"], "charge_on_the_first_reactants_atoms_e": -0.15, "structure_Å": "Mo 0.00 0.00 0.00; C 1.54 1.53 0.69; H 1.88 1.54 1.72; C 0.47 2.31 0.15; H -0.15 3.02 0.70; C 0.39 2.01 -1.24; H -0.35 2.42 -1.93; C 1.39 1.07 -1.57; H 1.59 0.67 -2.57; C 2.11 0.76 -0.37; H 2.98 0.11 -0.30; C 0.57 -1.81 -0.47; O 1.04 -2.84 -0.71; N -0.43 -0.50 1.65; O -0.59 -0.75 2.78; Cl -2.39 -0.15 -1.08; H -1.90 -1.33 -0.86"}], "lowest_complexes_found": [{"what": "the reactants' complex", "enthalpy_over_the_free_reactants_at_298_K_kJ_mol": {"ωB97M-V": -70.3, "PW6B95-D3(BJ)": -68.4, "PBE0-D3(BJ)": -73.2, "r²SCAN-D4": -74.2, "range": "5.8 kJ/mol, 8% of their mean size", "signs": "agree"}, "entropy_at_298_K_J_mol_K": -134.5, "parting": ["Cl–H 1.29 Å, order 0.94"], "forming": ["Mo–Cl 2.53 Å, order 0.40", "Mo–H 3.17 Å, order 0.00"], "charge_on_the_first_reactants_atoms_e": -0.2}]}], "rates": {"°C": [100, 200, 300, 400], "log10_rate_constant_cm3_per_molecule_and_s": {"ωB97M-V": [-9.4, -9.4, -9.3, -9.3], "PW6B95-D3(BJ)": [-9.4, -9.4, -9.3, -9.3], "PBE0-D3(BJ)": [-9.4, -9.4, -9.3, -9.3], "r²SCAN-D4": [-9.4, -9.4, -9.3, -9.3], "CCSD(T)": [-9.4, -9.4, -9.3, -9.3], "range": [0.0, 0.0, 0.0, 0.0]}, "ωB97M-V_log10_chance_per_collision": [0.0, 0.0, 0.0, 0.0], "ωB97M-V_limited_at_300_°C_by": "the reactants' meeting, so this is only a ceiling, and the need to line up can make the real rate far lower", "ωB97M-V_tunnelling_factor_at_the_highest_saddle": [1.0, 1.0, 1.0, 1.0]}, "doubts": ["A single product has to lose its energy in collisions, so at a reactor's low pressure the rate can be far lower, or the product may fall apart in another way.", "Some of these results are doubtful; see the notes after them."], "notes_on_the_results": {"doubts": ["Its highest saddle lies below the free reactants in electronic energy, where transition-state theory overstates the rate. No barrier was sought on the way into the complex before it.", "The product's values are for its lowest isomer, whose new ligands are 138° apart. The path may end in a higher isomer that has them side by side, and no way between the two was sought."]}, "run_times": ["search over shapes, conformers and spins, with the learned potential OrbMol-v2, 3 runs (2 to 17 atoms): 10 to 133 s each on 4 vCPUs (AMD EPYC).", "ωB97X-D3(BJ) relaxations and vibrations, and single points in four functionals, in PySCF, 2 runs (15 to 17 atoms): 5,274 to 5,329 s each on 8 vCPUs (AMD EPYC).", "ωB97X-D3(BJ) relaxations and vibrations, and single points in four functionals, in PySCF (2 atoms): 8 s on 4 vCPUs (AMD EPYC).", "search for a reaction's path, with the learned potential OrbMol-v2 (17 atoms): 380 s on 16 vCPUs (Intel Xeon).", "ωB97X-D3(BJ) single points along a path, in PySCF (17 atoms): 1,007 s on 8 vCPUs (AMD EPYC).", "ωB97X-D3(BJ) saddle search and vibrations, and single points in four functionals, in PySCF (17 atoms): 8,027 s on 8 vCPUs (AMD EPYC).", "ωB97X-D3(BJ) relaxation of a complex, its vibrations, and single points in four functionals, in PySCF, 2 runs (17 atoms): 1,737 to 3,950 s each on 8 vCPUs (AMD EPYC).", "CCSD(T) in a triple-zeta basis, and MP2 in that and a quadruple-zeta one, in PySCF, 3 runs (15 to 17 atoms): 3,313 to 12,242 s each on 32 vCPUs (AMD EPYC).", "ωB97X-V relaxations and vibrations, and single points in four functionals, in PySCF (15 atoms): 2,384 s on 32 vCPUs (AMD EPYC).", "CCSD(T) in a triple-zeta basis, and MP2 in that and a quadruple-zeta one, in PySCF (2 atoms): 4 s on 4 vCPUs (AMD EPYC)."]}